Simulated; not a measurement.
{"series": "Adsorption of B2H6 on monoclinic HfO₂(-111)", "what_changes": "how the surface is ended", "about": "These values are gathered from the members' own records, and the series may have further members that aren't given here. A pair of members is compared in the methods that have both. The methods disagree on it if two put it in opposite orders, each by more than any stated margin, and it's otherwise too close to tell if one is within that margin. Signs are counted likewise. A percentage is null where the mean size is within the margin. Agreement between methods doesn't show that they're right.", "quantities": [{"quantity": "adsorption energy, in eV", "methods_and_checks": ["Plane-wave PAW DFT, with one adsorbate in a periodic slab's cell. A learned potential proposed the poses, r²SCAN+rVV10 relaxed the best, and the other functionals took its lowest structure, which they relaxed again on metals and left as it was elsewhere, so another form may be lower in them. Each value is for the lowest structure found in which the adsorbate stays whole, counted from the clean slab and the free adsorbate, and is negative for binding. A member that reacted in every start, or in effect in its lowest structure, is missing. Reactions weren't searched for and no barrier was calculated, so a member with no remark on a lower product may be only metastable too. Members can also differ in their cell, as each one's coverage shows, and unlike surfaces in their slab's thickness and in how fully they're ended."], "members": [{"member": "bare monoclinic HfO₂(-111)", "note": "0.8 per nm²; H bonded to the surface's Hf at 2.32 Å; the search also met a lower product of a reaction, at -1.85 eV in r²SCAN+rVV10; its class is unchecked against measurements", "r²SCAN+rVV10": -0.61, "rev-vdW-DF2": -0.52, "RPBE-D3": -0.49, "HSE06-D3": -0.65, "ωB97M-V": -0.63}, {"member": "chlorinated monoclinic HfO₂(-111), with 2.3 terminal Cl and 6.9 bridging Cl per nm²", "note": "0.8 per nm²; no bond to the surface; its class is unchecked against measurements", "r²SCAN+rVV10": -0.23, "rev-vdW-DF2": -0.23, "RPBE-D3": -0.25, "HSE06-D3": -0.31, "ωB97M-V": -0.28}, {"member": "fluorinated monoclinic HfO₂(-111), with 18.3 F per nm²", "note": "0.8 per nm²; H bonded to the surface's Hf at 2.35 Å; counted from a metastable form of the clean slab; its class is unchecked against measurements", "r²SCAN+rVV10": -0.38, "rev-vdW-DF2": -0.29, "RPBE-D3": -0.2, "HSE06-D3": -0.41, "ωB97M-V": -0.41}, {"member": "hydroxylated monoclinic HfO₂(-111), with 2.3 terminal OH and 2.3 bridging OH per nm²", "note": "0.8 per nm²; H bonded to the surface's Hf at 2.35 Å; the search also met a lower product of a reaction, at -1.28 eV in r²SCAN+rVV10; its class is unchecked against measurements", "r²SCAN+rVV10": -0.56, "rev-vdW-DF2": -0.47, "RPBE-D3": -0.47, "HSE06-D3": -0.6, "ωB97M-V": -0.58}, {"member": "hydroxylated monoclinic HfO₂(-111), with 2.3 terminal OH, 2.3 bridging OH and 2.3 H₂O per nm²", "note": "0.8 per nm²; H partly bonded to the surface's Hf at 2.42 Å; its class is unchecked against measurements", "r²SCAN+rVV10": -0.48, "rev-vdW-DF2": -0.39, "RPBE-D3": -0.39, "HSE06-D3": -0.5, "ωB97M-V": -0.48}], "agreement": {"margin": 0.05, "all methods": {"on_each_member's_sign": {"agree": 5, "disagree": 0}, "on_each_pair's_order": {"agree": 8, "disagree": 0, "too_close_to_tell": 2}}, "rev-vdW-DF2 against r²SCAN+rVV10": {"on_each_member's_sign": {"agree": 5, "disagree": 0}, "on_each_pair's_order": {"agree": 9, "disagree": 0, "too_close_to_tell": 1}, "mean_difference": 0.072, "mean_absolute_difference_as_percent_of_the_mean_size": 15.9, "mean_absolute_difference_in_changes_between_members_as_percent_of_their_mean_size": 19.1}, "RPBE-D3 against r²SCAN+rVV10": {"on_each_member's_sign": {"agree": 5, "disagree": 0}, "on_each_pair's_order": {"agree": 8, "disagree": 0, "too_close_to_tell": 2}, "mean_difference": 0.092, "mean_absolute_difference_as_percent_of_the_mean_size": 22.1, "mean_absolute_difference_in_changes_between_members_as_percent_of_their_mean_size": 45.7}, "HSE06-D3 against r²SCAN+rVV10": {"on_each_member's_sign": {"agree": 5, "disagree": 0}, "on_each_pair's_order": {"agree": 9, "disagree": 0, "too_close_to_tell": 1}, "mean_difference": -0.042, "mean_absolute_difference_as_percent_of_the_mean_size": 9.3, "mean_absolute_difference_in_changes_between_members_as_percent_of_their_mean_size": 13.8}, "ωB97M-V against r²SCAN+rVV10": {"on_each_member's_sign": {"agree": 5, "disagree": 0}, "on_each_pair's_order": {"agree": 9, "disagree": 0, "too_close_to_tell": 1}, "mean_difference": -0.024, "mean_absolute_difference_as_percent_of_the_mean_size": 5.3, "mean_absolute_difference_in_changes_between_members_as_percent_of_their_mean_size": 11.7}}}]}